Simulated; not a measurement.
{"property": "local vibrational modes of a defect", "host": "zinc-blende GaAs", "formula": "GaAs", "defect": "a vacancy of Ga paired with an interstitial H", "symbol": "v_Ga–H_i", "charge": "-1", "method": "Plane-wave PAW DFT in VASP 6.6.1, in the meta-GGA r²SCAN, was to relax the defect in a supercell, of 64 sites with a 2×2×2 k-mesh, and find its modes by finite displacements. The form and spin that it starts from were the lowest at this charge in HSE06, in a search of many sites, shapes and spins in our DFT code, on an earlier build, in which this charge is stable for some Fermi levels. That leaves out states whose carrier spreads into the host's bands. Such a search misses a lower form in about 4% of cases.", "no_result_in_r²SCAN_in_that_cell": "Its highest filled level and its lowest empty one nearly coincide. So it has no wavenumbers here, which doesn't show that the real defect lacks local modes.", "run_times": ["r²SCAN relaxation, force constants and local modes, in VASP, with no result: 2,883 s on 32 vCPUs (AMD EPYC)."]}